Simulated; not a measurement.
{"formula": "Y7Co4InGe12", "space_group": "P4/m", "property": "plasma frequency and Fermi velocity", "method": {"name": "r²SCAN", "program": "The DFT code and BoltzTraP2 26.3.1", "known_error": "In our tests on 28 metals, its plasma frequencies missed the measured ones by 13% in the median and were mostly too high, most of all in the magnets Fe and FeSn, at 1.7 and 2.6 times the measured."}, "notes": ["BoltzTraP2 interpolated the bands from 483 irreducible k-points. The sums over the Fermi surface are at 300 K, without spin–orbit coupling. The plasma frequency is Drude's, unscreened. All electrons are taken to have one mean free path λ, which isn't calculated. Correlations that make electrons heavier are left out."], "values": {"plasma_frequency_eV": 2.4, "rms_fermi_velocity_1e5_m_per_s": 3.13, "resistivity_times_mean_free_path_1e-16_ohm_m2": 28.4, "lowest_plasma_frequency_eV": 1.6, "highest_plasma_frequency_eV": 3.49, "resistivity_times_mean_free_path_along_best_axis_1e-16_ohm_m2": 14.2, "resistivity_times_mean_free_path_along_worst_axis_1e-16_ohm_m2": 57.0}, "structure": {"cell": {"a": 10.344, "c": 4.179}, "sites": [["Y", "1a", 0, 0, 0], ["Y", "2f", 0, 0.5, 0.5], ["Y", "4k", 0.3211, 0.3259, 0.5], ["Co", "4j", 0.1171, 0.7231, 0], ["In", "1c", 0.5, 0.5, 0], ["Ge", "4j", 0.1123, 0.2864, 0], ["Ge", "4j", 0.2122, 0.5153, 0], ["Ge", "4k", 0.0644, 0.8032, 0.5]], "relaxed_in": "r²SCAN", "starting_structure": "a guess, made by putting other elements into another crystal's structure, and relaxing or resizing it with learned potentials"}, "ground_state": {"method": "r²SCAN", "program": "dft", "energy_above_hull_meV_per_atom": 0, "magnetic_order": "none"}, "notes_on_the_results": {"notes": ["The plasma frequency is 1.60 eV in the ab plane and 3.49 along c, with a root mean square of 2.40. On their own k-mesh, these sums have 0.42 states per eV and atom at the Fermi level.", "The resistivity times λ is 57.0 × 10⁻¹⁶ Ω m² in the ab plane and 14.2 along c, with a harmonic mean of 28.4."]}, "run_times": {"this_property": ["r²SCAN single point with band energies, 7 runs (24 atoms, 108 k-points): from 36 s (bands at 182 k-points) to 95 s (bands at 320 k-points) on 16 vCPUs, summing to 7.2 min.", "BoltzTraP2, band interpolation and Boltzmann transport, 4 runs (24 atoms): from 2 s (12 bands, 36 irreducible k-points) to 4 s (12 bands, 483 irreducible k-points) on 4 vCPUs (Intel Xeon), summing to 11 s.", "Together these used 1.9 vCPU-hours."]}}